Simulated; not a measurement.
{"property": "ideal shear strength", "host": "Fe", "host_structure": "bcc", "load": "shear on (1 2 3) along [1 1 -1]", "series": ["Ideal strengths of bcc Fe", "The ideal strength of bcc crystals in shear on (1 2 3) along [1 1 -1]"], "definition": "The crystal's (1 2 3) planes, whose normal is z, are sheared evenly towards [1 1 -1], which is x, with its atoms and the other five stresses relaxed. The ideal strength is the first peak of the true stress against the engineering strain, along a path that keeps the cell's periodicity and the symmetry that the load leaves. It is an upper bound for a crystal with no defects, and real ones usually fail far below it.", "method": "PBEsol, r²SCAN and RPBE each relaxed the crystal and followed its own path, in VASP 6.6.1 (a patched build), in a cell of 1 atom with 23,328 k-points and Methfessel–Paxton smearing of 0.16 eV. All values are from plane waves to 600 eV and the PAW dataset Fe_sv_GW. Stresses were corrected for the basis's Pulay stress. An optimiser of ours relaxed whatever the load's symmetry leaves free, until what was left should change the stress by about 1% or 0.02 GPa, though a point, even the peak, can be some 6% high where the crystal is about to give way. The highest point was then nudged, within that symmetry, and relaxed again more tightly. A fall of under 2% or 0.12 GPa isn't counted as a peak. The peak is the highest calculated point, so its strain can be off by half a step, and its stress can be about 2% low. The runs had collinear spin, from a ferromagnetic start. PBEsol's path was tested near its highest stress, and further back if it was unstable there. The test took the phonons by finite displacements (Phonopy), at the 32 wavevectors of a supercell of 32 atoms with 240 k-points, and long waves in every direction from the elastic constants under that stress. It misses instabilities at other wavevectors, and any that has healed by that strain. Wavevectors are in the conventional cell's reciprocal vectors. There is no spin–orbit coupling, zero-point motion or temperature.", "known_errors": "On the cases calculated so far, the main method missed its check against published measurements, most of them taken from abstracts or at second hand: a crystal's lowest limit in shear differed from the stress at an indenter's first pop-in by 38% (1.9 GPa) at the median of 22 crystals, and was the higher in 12, and the order was right in 83% of the pairs whose measurements differ by over 30%. In a sample of cases, a finer k-mesh with less smearing moved most peaks by under 1%, but several metals' by up to 7%. Where a curve pauses, the mesh can also decide whether that pause counts as the first peak, and so change the value severalfold. Single points in a second code, our DFT code, on the same structures gave most peak stresses within 2%, and all over 1 GPa within 6%. A metal's first slope is less certain than its peak. r²SCAN overstates ferromagnetic metals' moments, so PBEsol is the main method here.", "doubts": ["Some of these results are doubtful; see the notes after them."], "peak_stress_GPa": {"PBEsol": 11.7, "r2SCAN": 7.6, "RPBE": 8.49}, "agreement": "The methods span 4.1 GPa, or 44% of their mean size.", "strain_at_the_peak_percent": {"PBEsol": 19.5, "r2SCAN": 17.5, "RPBE": 19.2}, "how_the_path_ends": {"PBEsol, r2SCAN and RPBE": "The stress passes through a smooth peak."}, "earlier_instability": "In PBEsol no tested phonon or long wave is clearly unstable at a strain of 17.5%, where the stress is 98% of its highest.", "peak_stress_over_modulus_under_this_load_PBEsol": 0.131, "unstrained_crystal": {"space_group": "Im-3m (229)", "conventional_cell_to_which_the_indices_refer": {"PBEsol": {"a_ang": 2.788}, "r2SCAN": {"a_ang": 2.862}, "RPBE": {"a_ang": 2.861}}, "modulus_under_this_load_from_the_elastic_constants_PBEsol_GPa": 90, "the_same_from_a_parabola_through_the_path's_first_three_points_PBEsol_GPa": 91, "structure_PBEsol": {"cell_ang": [[-0.805, 1.721, 1.49], [-0.805, -2.151, 0.745], [2.415, 0.0, 0.0]], "atoms_ang": ["Fe 0.000 0.000 0.000"]}}, "path_PBEsol": {"columns": ["strain_percent", "stress_GPa", "energy_meV_per_atom", "volume_change_percent", "strain_along_z_percent", "the_Fe–Fe_bond_that_stretches_most_ang", "moment_muB_per_cell"], "rows": ["0.0 | 0.0 | 0.0 | 0.0 | 0.0 | 2.788 | 2.1", "1.4 | 1.28 | 0.6 | 0.0 | -0.1 | 2.802 | 2.1", "3.5 | 3.24 | 3.8 | 0.0 | -0.2 | 2.825 | 2.1", "7.0 | 6.36 | 15.3 | 0.3 | -0.2 | 2.866 | 2.11", "10.5 | 9.03 | 33.9 | 0.7 | 0.2 | 2.909 | 2.13", "14.0 | 10.5 | 57.4 | 1.3 | 1.0 | 2.96 | 2.17", "17.5 | 11.5 | 83.8 | 1.8 | 1.7 | 3.019 | 2.19", "19.5 | 11.7 | 99.6 | 2.1 | 2.1 | 3.061 | 2.19", "21.0 | 11.6 | 111.1 | 2.3 | 2.4 | 3.097 | 2.2", "21.9 | 11.5 | 117.7 | 2.4 | 2.5 | 3.12 | 2.2", "22.8 | 11.1 | 124.0 | 2.5 | 2.7 | 3.146 | 2.2", "24.5 | 9.67 | 135.3 | 2.6 | 2.9 | 3.207 | 2.21"]}, "tests_of_stability_PBEsol": {"columns": ["strain_percent", "lowest_phonon", "stiffness_of_the_softest_long_wave_GPa"], "rows": ["17.5 | 3.81 THz at q = (0.5, 0.5, 0) | 11.1"]}, "path_r2SCAN_strain_percent_and_stress_GPa": "0.0 0.0; 1.4 0.69; 3.5 1.61; 7.0 2.52; 10.5 4.59; 14.0 6.52; 17.5 7.6; 19.2 7.55; 21.0 6.56", "path_RPBE_strain_percent_and_stress_GPa": "0.0 0.0; 1.4 0.93; 3.5 2.3; 7.0 4.28; 10.5 6.0; 14.0 7.52; 17.5 8.46; 19.2 8.49; 20.1 8.41; 21.0 8.03", "at_the_highest_stress_PBEsol": {"space_group": "P-1 (2)", "stresses_xx_yy_zz_yz_xz_xy_GPa_tension_positive": [0.0, -0.02, -0.01, 0.01, 11.7, -0.01], "bonds_in_the_cell_with_their_lengths_unstrained_and_here_ang": ["1 Fe–Fe: 2.79 to 3.06", "1 Fe–Fe: 2.41 to 2.61", "1 Fe–Fe: 2.79 to 2.81", "1 Fe–Fe: 2.41 to 2.40", "2 Fe–Fe: 2.41 to 2.39", "1 Fe–Fe: 2.79 to 2.59"], "structure": {"cell_ang": [[-0.423, 1.787, 1.522], [-0.752, -2.152, 0.761], [2.387, 0.0, 0.0]], "atoms_ang": ["Fe 0.000 0.000 0.000"]}}, "notes_on_the_results": {"doubts": ["The functionals can differ widely in Fe. In tension along [1 0 0], PBEsol's peak is over 80% higher than r²SCAN's and RPBE's."]}, "run_times": ["PBEsol relaxation of the crystal, in VASP (1 atoms): 169 s on 16 vCPUs (AMD EPYC).", "PBEsol relaxations along the path, in VASP, 11 runs (1 atoms): 1,207 to 4,661 s each on 16 vCPUs (AMD EPYC, Intel Xeon).", "PBEsol phonons and stiffness of the unstrained crystal, in VASP (32 atoms): 4,763 s on 32 vCPUs (AMD EPYC).", "PBEsol phonons and stiffness of the strained crystal, in VASP (32 atoms): 20,583 s on 32 vCPUs (AMD EPYC).", "r²SCAN relaxation of the crystal, in VASP (1 atoms): 167 s on 16 vCPUs (AMD EPYC).", "r²SCAN relaxations along the path, in VASP, 9 runs (1 atoms): 4,904 to 10,431 s each on 16 vCPUs (AMD EPYC).", "RPBE relaxation of the crystal, in VASP (1 atoms): 84 s on 16 vCPUs (AMD EPYC).", "RPBE relaxations along the path, in VASP, 9 runs (1 atoms): 1,633 to 4,572 s each on 16 vCPUs (AMD EPYC, Intel Xeon)."]}